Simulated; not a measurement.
{"formula": "Ba5Bi2O10", "space_group": "Cc", "property": "Bader charges", "method": {"name": "r²SCAN, with Bader's analysis of the density", "program": "our DFT code", "known_error": "In our tests on over 100 crystals, our DFT code's and VASP's mean charges of an element differed by 0.01 e in the median, and by about 0.3 e at most, in perchlorates, where our DFT code's match a calculation with all the electrons."}, "notes": ["Sites are numbered by element in the order of the structure's list, and are given only where an element's atoms differ by 0.05 e or more.", "A Bader charge is not an oxidation state: in a salt it's usually smaller, and in an alloy it also counts how the atoms share the space.", "Our own script averages the atoms' charges, and gives any maximum of the density on a bond between two like atoms of a non-metal or metalloid to those atoms.", "The values leave out spin–orbit coupling.", "The remaining notes are on the crystal's structure and ground state.", "The gap in r²SCAN is typically 20 to 30% too narrow, by our tests."], "caution": "The crystal's structure or ground state is in some doubt; see the notes after the results.", "structure": {"cell": {"a": 6.254, "b": 10.869, "c": 18.474, "beta": 88.55}, "sites": [["Ba", "4a", 0, 0.0088, 0], ["Ba", "4a", 0.0223, 0.0145, 0.7442], ["Ba", "4a", 0.0226, 0.3175, 0.8951], ["Ba", "4a", 0.0475, 0.3409, 0.3507], ["Ba", "4a", 0.505, 0.1685, 0.6235], ["Bi", "4a", 0.0241, 0.3473, 0.7042], ["Bi", "4a", 0.4951, 0.1716, 0.0416], ["O", "4a", 0.0899, 0.4811, 0.2439], ["O", "4a", 0.182, 0.2136, 0.4779], ["O", "4a", 0.2532, 0.3829, 0.6112], ["O", "4a", 0.2119, 0.2353, 0.0032], ["O", "4a", 0.2562, 0.2541, 0.7586], ["O", "4a", 0.2699, 0.1843, 0.2745], ["O", "4a", 0.3157, 0.067, 0.1256], ["O", "4a", 0.4463, 0.4184, 0.3729], ["O", "4a", 0.5182, 0.0174, 0.9781], ["O", "4a", 0.4655, 0.3077, 0.132]], "relaxed_in": "r²SCAN", "starting_structure": "a guess, made by putting other elements into another crystal's structure, and relaxing or resizing it with learned potentials"}, "values": {"mean_charges_e": {"Ba": 1.58, "Bi": 2.48, "O": -1.28}, "charges_of_unlike_sites_e": {"Ba1": 1.57, "Ba2": 1.57, "Ba3": 1.55, "Ba4": 1.55, "Ba5": 1.63, "O1": -1.29, "O2": -1.28, "O3": -1.24, "O4": -1.29, "O5": -1.27, "O6": -1.29, "O7": -1.24, "O8": -1.44, "O9": -1.28, "O10": -1.23}, "mean_basin_volumes_Å3": {"Ba": 25.2, "Bi": 12.7, "O": 16.2}}, "ground_state": {"method": "r²SCAN", "program": "our DFT code", "energy_above_hull_meV_per_atom": 5, "magnetic_order": "none"}, "notes_on_the_results": {"notes": ["The remaining notes are on the crystal's structure and ground state.", "The crystal's relaxation moved far from the starting structure."]}, "run_times": {"this_property": ["Our DFT code, r²SCAN single point with Bader charges (34 atoms, 75 k-points): 26 s on 16 vCPUs (AMD EPYC)."]}}